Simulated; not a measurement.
{"series": "Ordered monolayers: R = dodecyl; bare Al(111); 4.15 molecules per nm²", "what_changes": "the head", "about": "These values are gathered from the members' own records, and the series may have further members that aren't given here. A pair of members is compared in the methods that have both. The methods disagree on it if two put it in opposite orders, each by more than any stated margin, and it's otherwise too close to tell if one is within that margin. Signs are counted likewise. A percentage is null where the mean size is within the margin. Agreement between methods doesn't show that they're right.", "quantities": [{"quantity": "the energy of the equation, per molecule, in eV", "members": [{"member": "R–COOH → RCOO* + ½ H₂", "rev-vdW-DF2": -2.72, "r²SCAN+rVV10": -2.72, "optB88-vdW": -3.26, "BEEF-vdW": -2.41}, {"member": "R–C≡CH → RCC* + ½ H₂", "rev-vdW-DF2": -1.46, "r²SCAN+rVV10": -1.43, "optB88-vdW": -1.89, "BEEF-vdW": -1.14}, {"member": "R–NH₂ → RNH₂*", "rev-vdW-DF2": -1.57, "r²SCAN+rVV10": -1.59, "optB88-vdW": -1.98, "BEEF-vdW": -0.96}, {"member": "R–OH → RO* + ½ H₂", "rev-vdW-DF2": -2.1, "r²SCAN+rVV10": -2.01, "optB88-vdW": -2.6, "BEEF-vdW": -1.83}, {"member": "R–PO(OH)₂ → RPO₃* + H₂", "note": "The molecules have pulled 1 Al a cell out of the face, so they may go on to etch it.", "rev-vdW-DF2": -4.52, "r²SCAN+rVV10": -4.53, "optB88-vdW": -5.26, "BEEF-vdW": -4.15}, {"member": "R–PO(OH)₂ → RPO₃H* + ½ H₂", "rev-vdW-DF2": -3.4, "r²SCAN+rVV10": -3.39, "optB88-vdW": -3.98, "BEEF-vdW": -2.97}, {"member": "R–SH → RS* + ½ H₂", "rev-vdW-DF2": -2.17, "r²SCAN+rVV10": -2.09, "optB88-vdW": -2.59, "BEEF-vdW": -1.83}, {"member": "R–SO₃H → RSO₃* + ½ H₂", "rev-vdW-DF2": -3.04, "r²SCAN+rVV10": -3.06, "optB88-vdW": -3.61, "BEEF-vdW": -2.69}], "agreement": {"margin": 0.1, "r²SCAN+rVV10 against rev-vdW-DF2": {"on_each_member's_sign": {"agree": 8, "disagree": 0}, "on_each_pair's_order": {"agree": 27, "disagree": 0, "too_close_to_tell": 1}, "mean_difference": 0.02, "mean_absolute_difference_as_percent_of_the_mean_size": 1.2, "mean_absolute_difference_in_changes_between_members_as_percent_of_their_mean_size": 4.1}, "optB88-vdW against rev-vdW-DF2": {"on_each_member's_sign": {"agree": 8, "disagree": 0}, "on_each_pair's_order": {"agree": 26, "disagree": 0, "too_close_to_tell": 2}, "mean_difference": -0.524, "mean_absolute_difference_as_percent_of_the_mean_size": 20.0, "mean_absolute_difference_in_changes_between_members_as_percent_of_their_mean_size": 10.5}, "BEEF-vdW against rev-vdW-DF2": {"on_each_member's_sign": {"agree": 8, "disagree": 0}, "on_each_pair's_order": {"agree": 26, "disagree": 1, "too_close_to_tell": 1}, "mean_difference": 0.375, "mean_absolute_difference_as_percent_of_the_mean_size": 14.3, "mean_absolute_difference_in_changes_between_members_as_percent_of_their_mean_size": 9.3}}}, {"quantity": "the change of work function, in eV"}]}